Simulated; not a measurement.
{"formula": "BaGa2O4", "space_group": "Cmc2_1", "property": "surface energy and band edges", "of": {"face": "(0 1 0)", "terminations": ["BaO2, with Ba at 0.16 Å beneath it as cut", "Ga2O2, with O at 0.19 Å beneath it as cut"]}, "method": {"name": "r²SCAN on a slab", "program": "dft"}, "notes": ["The cut breaks 13.2 Ba–O (2.67 to 2.99 Å) and 4.4 Ga–O (1.85 Å) bonds per nm², for the two new faces together.", "The slab's two sides differ, so its energy and stress are their means, and any pair of numbers is in the order of the terminations.", "The slab is bare and stoichiometric. A learned potential (PET-OMat) chose its cut and starting positions, from which r²SCAN relaxed it, with its middle held.", "The remaining notes are on the crystal's structure and ground state.", "The gap in r²SCAN is typically 20 to 30% too narrow, by our tests."], "caution": "Some of these results are doubtful; see the notes after them.", "values": {"mean_surface_energy_J_per_m2": null, "ionisation_energy_eV": null, "electron_affinity_eV": null}, "structure": {"cell": {"a": 8.51, "b": 18.835, "c": 5.337}, "sites": [["Ba", "4a", 0, 0.1195, 0], ["Ba", "4a", 0, 0.37, 0.4643], ["Ga", "8b", 0.2042, 0.2102, 0.4728], ["Ga", "8b", 0.216, 0.0442, 0.4935], ["O", "4a", 0, 0.0525, 0.4845], ["O", "4a", 0, 0.2205, 0.3655], ["O", "8b", 0.2101, 0.3732, 0.8515], ["O", "8b", 0.2116, 0.2107, 0.818], ["O", "8b", 0.2243, 0.4635, 0.324]], "relaxed_in": "r²SCAN", "starting_structure": "a guess, made by putting other elements into another crystal's structure, and relaxing or resizing it with learned potentials", "slab": {"atoms": 84, "thickness_A": 28.3, "surface_cell": {"a": 5.34, "b": 8.51, "gamma": 90.0}}}, "ground_state": {"method": "r²SCAN", "program": "dft", "energy_above_hull_meV_per_atom": 0, "magnetic_order": "none"}, "notes_on_the_results": {"notes": ["More than 3.5 Å below the face, neighbouring atoms move 0.5 Å against each other as the slab relaxes, so it may no longer be a piece of this crystal. So its figures are unreliable, and none is given as a value."], "on_the_method": {"known_error": "None applies, since it gives no value."}}, "run_times": {"this_property": ["The learned potential PET-OMat, first guess at the structure, which DFT may not use (28 atoms): 7 s on 4 vCPUs (AMD EPYC).", "The learned potential PET-OMat, screening and relaxations of candidate slabs, 4 runs (at most 128 atoms): from 96 s (1 face) to 9.6 min (13 faces) on 16 vCPUs (Intel Xeon), summing to 17 min.", "r²SCAN relaxation in a fixed cell, 8 runs (6 k-points, cell with vacuum): from 24 s (56 atoms, 6 steps) to 3.1 min (112 atoms, 12 steps) on 16 vCPUs (Intel Xeon), summing to 9.0 min.", "r²SCAN single point, 15 runs (cell with vacuum): from 14 s (56 atoms, 6 k-points) to 3.3 min (140 atoms, 9 k-points) on 16 vCPUs (Intel Xeon), summing to 16 min.", "r²SCAN single point, 4 runs (28 atoms): from 32 s (36 k-points) to 41 s (40 k-points) on 4 vCPUs (Intel Xeon), summing to 2.5 min.", "r²SCAN single point with band energies, 4 runs (cell with vacuum): from 92 s (84 atoms, 8 k-points, bands at 18 k-points) to 4.0 min (112 atoms, 8 k-points, bands at 18 k-points) on 16 vCPUs (Intel Xeon), summing to 13 min.", "r²SCAN single point with band energies, 2 runs (28 atoms, bands at 1 k-point): 18 s (12 k-points) and 26 s (24 k-points) on 4 vCPUs (Intel Xeon).", "HSE06 single point with band energies (28 atoms, 12 k-points, bands at 3 k-points): 43 s on 16 vCPUs (Intel Xeon).", "HSE06 single point, 3 runs (cell with vacuum): from 1.9 min to 3.6 min (both of those: 56 atoms, 6 k-points) on 16 vCPUs (Intel Xeon), summing to 7.8 min.", "Together these used 17 vCPU-hours.", "These runs were for 6 cuts of its faces together."]}}